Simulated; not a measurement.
{"formula": "Ca5Sn3Br", "space_group": "C2/m", "property": "Bader charges", "method": {"name": "r²SCAN, with Bader's analysis of the density", "program": "our DFT code", "known_error": "In our tests on over 100 crystals, our DFT code's and VASP's mean charges of an element differed by 0.01 e in the median, and by about 0.3 e at most, in perchlorates, where our DFT code's match a calculation with all the electrons."}, "notes": ["Sites are numbered by element in the order of the structure's list, and are given only where an element's atoms differ by 0.05 e or more.", "A Bader charge is not an oxidation state: in a salt it's usually smaller, and in an alloy it also counts how the atoms share the space.", "Our own script averages the atoms' charges, and gives any maximum of the density on a bond between two like atoms of a non-metal or metalloid to those atoms.", "The values leave out spin–orbit coupling."], "caution": "The crystal's structure or ground state is in some doubt; see the notes after the results.", "structure": {"cell": {"a": 9.524, "b": 16.288, "c": 6.933, "beta": 93.95}, "sites": [["Ca", "4g", 0, 0.3222, 0], ["Ca", "4h", 0, 0.3459, 0.5], ["Ca", "4i", 0.2641, 0, 0.2502], ["Ca", "8j", 0.133, 0.1309, 0.739], ["Sn", "4i", 0.4046, 0, 0.8089], ["Sn", "8j", 0.2032, 0.2032, 0.3012], ["Br", "2a", 0, 0, 0], ["Br", "2c", 0, 0, 0.5]], "relaxed_in": "r²SCAN", "starting_structure": "a guess, made by putting other elements into another crystal's structure, and relaxing or resizing it with learned potentials"}, "values": {"mean_charges_e": {"Ca": 1.37, "Sn": -1.97, "Br": -0.93}, "charges_of_unlike_sites_e": {"Ca1": 1.34, "Ca2": 1.32, "Ca3": 1.39, "Ca4": 1.39}, "mean_basin_volumes_Å3": {"Ca": 16.0, "Sn": 51.9, "Br": 32.6}}, "ground_state": {"method": "r²SCAN", "program": "our DFT code", "energy_above_hull_meV_per_atom": 5, "magnetic_order": "none"}, "notes_on_the_results": {"notes": ["The remaining notes are on the crystal's structure and ground state.", "The crystal's relaxation began in space group P-1 with 18 atoms in the primitive cell, and ended within 0.03 Å of the higher symmetry of space group C2/m.", "In r²SCAN, a gap as narrow as this crystal's is often half the real one, or less."]}, "run_times": {"this_property": ["Our DFT code, r²SCAN single point with Bader charges (18 atoms, 80 k-points): 19 s on 16 vCPUs (Intel Xeon)."]}}